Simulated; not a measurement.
{"title": "Ordered monolayers of R–C≡CH (R = butyl) on bare Ag(111)", "method": "Plane-wave PAW DFT in VASP 6.6.1, at 0 K with no vibrations. rev-vdW-DF2 relaxed the structures, and r²SCAN+rVV10, optB88-vdW and BEEF-vdW are single points on those. The three vdW-DFs use VASP's recommended PAW datasets at 500 eV, and r²SCAN+rVV10 harder ones at 600 eV. The single points have real-space projectors, a dipole correction and on a metal a finer mesh of k-points than the relaxations. Smearing is Gaussian, of 0.15 eV on a metal and otherwise 0.03, and energies are extrapolated to none. At each density, rigid molecules with extended chains were packed from random starts, the learned potential PET-MAD-S with D3 relaxed and varied the best of those, and DFT relaxed the lowest few. The free molecule is the lowest of up to four conformers, with its chain extended.", "known_errors": "This kind of calculation missed our marks against measured monolayers, each of which was compared at its measured density, or else at the one with the lowest energy per molecule. For 33 layers the change of work function was off by 0.5 to 0.6 eV (69 to 87%, by the functional), mostly too negative, which is about as poor as guessing one value. Only 8 of those were measured from a clean face, and there rev-vdW-DF2 was off by 0.4 eV (56%). The tilts of 22 were off by 23° (109%), mostly too large. The thicknesses of 13 were off by 18%, and the densities of 18 by 19%, both mostly too small. The energies are unchecked. A second, harder search of 55 random layers found a packing over 0.1 eV lower for 3 of them, by up to 0.3 eV (16%). It moved their changes of work function, which depend strongly on the packing, by about 0.14 eV (12%) on average, and by up to 1.6 eV. Finer k-points moved 16 layers' energies by at most 0.02 eV (0.3% on average). The layer is a perfect crystal with at most three molecules in its cell, on a flat face. So small a cell can space the heads unevenly, which overstates a layer's crowding. A real layer has disordered chains, domains and pinholes, and may rebuild the face, as thiolates do on Cu, Ag and Au by binding adatoms. The search started from the stated form of the head, with acidic protons free to move, so another form may be lower. No barrier to forming the layer, or to its falling apart, was calculated. The energies leave out the entropy that a gas loses on binding, and any solvent, so they don't by themselves say which density forms. ", "face": {"name": "bare Ag(111)", "made": "The slab was cut from the bulk crystal, with 4 atomic layers. The lowest 2 are held at the bulk's places. It keeps the lattice constants of r²SCAN+rVV10, and was relaxed again in each layer's own cell."}, "molecule": {"formula": "C₆H₁₀", "smiles": "C#CCCCC", "R": "butyl"}, "equation": "R–C≡CH → RCC* + ½ H₂", "notation": "* marks what is on the face, and a negative energy is downhill from the clean face and the gas. A tilt is from the face's normal, and the thickness runs from the clean face's highest atom to each molecule's highest, both other than H, and is averaged over the cell's molecules. The change of work function is that of the vacuum level over the face, against that under the slab.", "layers": [{"molecules_per_nm²": 5.56, "area_per_molecule_Å²": 18.0, "molecules_in_the_cell": 2, "k_points": "6×9", "energy_of_the_equation_per_molecule_eV": {"rev-vdW-DF2": -0.33, "r²SCAN+rVV10": -0.47, "optB88-vdW": -0.45, "BEEF-vdW": 0.06}, "energy_per_area_in_rev-vdW-DF2_eV_per_nm²": -1.8, "change_of_work_function_eV": {"rev-vdW-DF2": -1.76, "r²SCAN+rVV10": -1.75, "optB88-vdW": -1.7, "BEEF-vdW": -1.54}, "work_function_of_the_clean_slab_eV": {"rev-vdW-DF2": 4.77, "r²SCAN+rVV10": 4.53, "optB88-vdW": 4.79, "BEEF-vdW": 4.65}, "tilt_of_each_tail_degrees": [14, 1], "thickness_Å": 7.6, "gauche_bonds_within_the_cell's_tails": 0, "each_molecule's_bonds_to_the_face_Å": ["C–Ag 2.23, C–Ag 2.25, C–Ag 2.31", "C–Ag 2.25, C–Ag 2.27, C–Ag 2.35"], "packings_relaxed_with_the_potential": 80, "DFT's_other_packings_above_it_eV_per_molecule": [0.01, 0.02]}, {"molecules_per_nm²": 4.63, "area_per_molecule_Å²": 21.6, "molecules_in_the_cell": 1, "k_points": "10×10", "energy_of_the_equation_per_molecule_eV": {"rev-vdW-DF2": -0.33, "r²SCAN+rVV10": -0.49, "optB88-vdW": -0.46, "BEEF-vdW": 0.08}, "energy_per_area_in_rev-vdW-DF2_eV_per_nm²": -1.5, "change_of_work_function_eV": {"rev-vdW-DF2": -1.6, "r²SCAN+rVV10": -1.59, "optB88-vdW": -1.52, "BEEF-vdW": -1.41}, "work_function_of_the_clean_slab_eV": {"rev-vdW-DF2": 4.77, "r²SCAN+rVV10": 4.53, "optB88-vdW": 4.78, "BEEF-vdW": 4.64}, "tilt_of_each_tail_degrees": [44], "thickness_Å": 6.4, "gauche_bonds_within_the_cell's_tails": 0, "each_molecule's_bonds_to_the_face_Å": ["C–Ag 2.18, C–Ag 2.34, C–Ag 2.39"], "packings_relaxed_with_the_potential": 51, "DFT's_other_packings_above_it_eV_per_molecule": [0.02, 0.03]}, {"molecules_per_nm²": 3.97, "area_per_molecule_Å²": 25.2, "molecules_in_the_cell": 2, "k_points": "6×6", "energy_of_the_equation_per_molecule_eV": {"rev-vdW-DF2": -0.36, "r²SCAN+rVV10": -0.53, "optB88-vdW": -0.48, "BEEF-vdW": 0.07}, "energy_per_area_in_rev-vdW-DF2_eV_per_nm²": -1.4, "change_of_work_function_eV": {"rev-vdW-DF2": -1.47, "r²SCAN+rVV10": -1.47, "optB88-vdW": -1.46, "BEEF-vdW": -1.29}, "work_function_of_the_clean_slab_eV": {"rev-vdW-DF2": 4.78, "r²SCAN+rVV10": 4.53, "optB88-vdW": 4.8, "BEEF-vdW": 4.64}, "tilt_of_each_tail_degrees": [80, 50], "thickness_Å": 5.5, "gauche_bonds_within_the_cell's_tails": 0, "each_molecule's_bonds_to_the_face_Å": ["C–Ag 2.21, C–Ag 2.32, C–Ag 2.38", "C–Ag 2.25, C–Ag 2.26, C–Ag 2.30"], "packings_relaxed_with_the_potential": 77, "DFT's_other_packings_above_it_eV_per_molecule": [0.04, 0.04]}], "between_the_densities": {"molecules_per_nm²_with_the_lowest_energy_per_molecule": {"rev-vdW-DF2": 3.97, "r²SCAN+rVV10": 3.97, "optB88-vdW": 3.97, "BEEF-vdW": 5.56}, "one_density_is_within_0.05_eV_of_the_lowest_in_every_method": true, "energy_of_each_added_molecule_eV": {"from 3.97 to 4.63 per nm²": {"rev-vdW-DF2": -0.2, "r²SCAN+rVV10": -0.3, "optB88-vdW": -0.3, "BEEF-vdW": 0.1}, "from 4.63 to 5.56 per nm²": {"rev-vdW-DF2": -0.3, "r²SCAN+rVV10": -0.3, "optB88-vdW": -0.4, "BEEF-vdW": 0.0}}, "note": "An added molecule's energy is a small difference between two layers, which magnifies their errors several times."}, "structure_of_one_layer": {"molecules_per_nm²": 4.63, "cell_Å": [[-4.324, 2.496, 0.0], [0.0, -4.993, 0.0], [0.0, 0.0, 36.0]], "atoms_Å": ["Ag -1.44 -0.83 1.00 held", "Ag 0.00 -1.66 3.35 held", "Ag -2.89 0.02 5.73", "Ag -1.43 -0.81 8.07", "Ag -2.88 1.66 1.00 held", "Ag -1.44 0.83 3.35 held", "Ag -0.02 -0.00 5.72", "Ag -2.91 1.64 8.09", "Ag 0.00 -3.33 1.00 held", "Ag -2.88 -1.66 3.35 held", "Ag -1.43 -2.51 5.75", "Ag -0.04 -3.31 8.12", "C -3.03 -1.61 9.65", "C -2.28 -1.79 10.63", "C -1.40 -1.95 11.78", "C -1.07 -0.62 12.47", "C -0.26 -0.82 13.75", "C 0.04 0.49 14.48", "H -0.47 -2.45 11.45", "H -1.87 -2.64 12.51", "H -0.52 0.02 11.76", "H -2.02 -0.09 12.71", "H -0.81 -1.50 14.43", "H 0.68 -1.34 13.51", "H -0.89 0.99 14.80", "H 0.58 1.19 13.82", "H 0.66 0.32 15.38"]}, "run_times": ["rev-vdW-DF2 relaxation of a molecule in VASP, with the learned potential PET-MAD-S choosing the steps (16 atoms): 193 s on 32 vCPUs (AMD EPYC).", "single points of a molecule in VASP, in rev-vdW-DF2, optB88-vdW, BEEF-vdW (16 atoms): 269 s on 32 vCPUs (AMD EPYC).", "single points of a molecule in VASP, in r²SCAN+rVV10 (16 atoms): 218 s on 32 vCPUs (AMD EPYC).", "rev-vdW-DF2 relaxation of a molecule in VASP, with the learned potential PET-MAD-S choosing the steps (2 atoms): 160 s on 8 vCPUs (AMD EPYC).", "single points of a molecule in VASP, in rev-vdW-DF2, optB88-vdW, BEEF-vdW (2 atoms): 206 s on 8 vCPUs (AMD EPYC).", "single points of a molecule in VASP, in r²SCAN+rVV10 (2 atoms): 183 s on 8 vCPUs (AMD EPYC).", "search over packings with the learned potential PET-MAD-S and D3, 2 runs (50 to 58 atoms): 224 to 232 s each on 32 vCPUs (AMD EPYC).", "rev-vdW-DF2 relaxation in VASP, with the learned potential PET-MAD-S choosing the steps, 14 runs (12 to 50 atoms): 238 to 3,169 s each on 16 vCPUs (AMD EPYC, Intel Xeon).", "single points in VASP, in rev-vdW-DF2, optB88-vdW, BEEF-vdW, 6 runs (12 to 50 atoms): 1,259 to 2,401 s each on 16 vCPUs (AMD EPYC, Intel Xeon).", "single points in VASP, in r²SCAN+rVV10, 6 runs (12 to 58 atoms): 1,324 to 4,230 s each on 32 vCPUs (AMD EPYC, Intel Xeon).", "single points in VASP, in rev-vdW-DF2, with spin, 2 runs (27 to 50 atoms): 379 to 689 s each on 16 vCPUs (Intel Xeon).", "search over packings with the learned potential PET-MAD-S and D3 (27 atoms): 118 s on 16 vCPUs (AMD EPYC).", "rev-vdW-DF2 relaxation in VASP, with the learned potential PET-MAD-S choosing the steps, 3 runs (58 atoms): 876 to 1,760 s each on 32 vCPUs (AMD EPYC).", "single points in VASP, in rev-vdW-DF2, optB88-vdW, BEEF-vdW, 2 runs (58 atoms): 1,692 to 1,744 s each on 32 vCPUs (AMD EPYC).", "single points in VASP, in rev-vdW-DF2, with spin (58 atoms): 691 s on 32 vCPUs (AMD EPYC)."]}